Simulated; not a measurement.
{"what": "Modifying a surface, as before an etch: added I, on bare Ag(111)", "coverage": "12 I atoms in the cell, which is 13.9 per nm², or 1 for each (1×1) cell of the unreconstructed face", "series": "The coverage changes, through 1, 3, 4, 6, 9 and 12 in the cell.", "method": "Plane-wave PAW DFT, with a smooth cutoff centred on 570 eV, a shifted 4×4 mesh, a dipole correction, and Gaussian smearing of 0.2 eV, extrapolated to zero. Slabs and gases were relaxed in r²SCAN+rVV10. RPBE and rev-vdW-DF2 are single points on the r²SCAN+rVV10 structures and lattice, and of those only rev-vdW-DF2 has dispersion. The cell keeps the untreated lattice, so a modified layer can be strained. Energies have no zero-point, thermal or spin–orbit terms, and none is a barrier. Each slab's energy had a search for lower electronic states, spin-polarised ones included. Each gas is the lowest of a few shapes, in each functional's own lowest spin, which needn't be the measured ground state.", "starting_surface": "Ag₆₀, over 86.3 Å². The slab was cut from the bulk crystal, with 5 atomic layers. The lowest 2 are held at the bulk's places.", "search": "Basin hopping with short anneals, on the learned potentials PET-MAD-XS and PET-MAD-S (1.6), which have no spin, tried 13,586 structures, with the added atoms on the surface, in its bonds and beneath it. The lowest structures at a lower coverage (repeated at other sites) and with other added elements were also tried here, first on a learned potential. The surface's own atoms could move, but none was added or lost. A structure didn't count if a molecule had come off, if two like added atoms had bonded, if one lay among the held atoms, or if it stood over 6 Å above the starting top. DFT calculated 0 of them and relaxed 0, with PET-MAD-S choosing the optimiser's steps. The lowest in this cell needn't be the real surface's form, nor one that it can reach.", "no_result": "On the learned potentials the search found no structure that counts. Of those tried, 2,235 held all the added atoms but stood too high. That doesn't show that the real surface is saturated.", "run_times": ["r²SCAN+rVV10 relaxation of the starting surface in the DFT code, with other functionals' single points (60 atoms): 1,035 s on 16 vCPUs (AMD EPYC).", "r²SCAN+rVV10 relaxations of a gas in the DFT code, with other functionals' single points, 5 runs (1 to 2 atoms): 29 to 745 s each on 8 vCPUs (AMD EPYC).", "relaxations with the treatment undone, on the learned potential PET-MAD-S (1.6): 20 s on 32 vCPUs (AMD EPYC).", "r²SCAN+rVV10 relaxations of the surfaces that products leave behind, in the DFT code, with other functionals' single points (59 atoms): 558 s on 32 vCPUs (AMD EPYC).", "basin hopping on the learned potentials PET-MAD-XS and PET-MAD-S (1.6), 2 runs (72 atoms): 307 to 638 s each on 16 vCPUs (Intel Xeon).", "relaxations with a learned potential, and not DFT, 5 runs (72 atoms): 1 to 5 s each on one shared H100."]}